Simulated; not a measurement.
{"formula": "K2MnP2S7", "space_group": "P-1", "property": "effective masses", "method": {"name": "r²SCAN+rVV10 without spin–orbit coupling or phonons, as the bare bands' conductivity masses, averaged over each edge's carriers at 300 K", "program": "The DFT code and BoltzTraP2 26.3.1", "known_error": "We have no test on magnets or on bands as narrow as its holes', whose masses depend strongly on the functional, and whose real carriers often hop as small polarons."}, "notes": ["A carrier's mass is the harmonic mean over directions.", "The distance to the next band is the least at one k-point, among the states within 0.1 eV of the edge.", "The moments are held in their order, which a real crystal may have lost at 300 K. Another order, even of nearly the same energy, can halve or double a heavy mass.", "Values are capped at 50 mₑ. A heavier mass is only rough, and the interpolation's noise can make it far too light.", "The remaining notes are on the crystal's structure and ground state.", "Without a U, the gap in r²SCAN+rVV10 of a compound with moments on an open d shell can be several times too narrow.", "r²SCAN+rVV10 can choose the wrong magnetic order, or give one to a crystal that really has none."], "caution": "Some of these results are doubtful; see the notes after them.", "values": {"electron_mass_mₑ": 2.2, "electron_masses_by_direction_mₑ": {"at 5° from a": 0.9, "at 16° from the normal to the ac plane": 4.7, "normal to the ab plane": "over 50"}, "electron_density_of_states_mass_mₑ": 3.8, "effective_density_of_conduction_states_at_300_K_per_cm3": 1.9e+20, "distance_to_the_next_conduction_band_of_its_spin_eV": 0.0, "hole_mass_mₑ": 19, "hole_masses_by_direction_mₑ": {"at 24° from the normal to the ac plane": 12, "at 13° from [110]": 28, "at 22° from the normal to the ab plane": 29}, "hole_density_of_states_mass_mₑ": 6.5, "effective_density_of_valence_states_at_300_K_per_cm3": 4.2e+20, "distance_to_the_next_valence_band_of_its_spin_eV": 0.21}, "structure": {"cell": {"a": 8.384, "b": 8.765, "c": 8.853, "alpha": 72.6, "beta": 73.62, "gamma": 74.24}, "sites": [["K", "2i", 0.1579, 0.0498, 0.1161], ["K", "2i", 0.1626, 0.619, 0.5374], ["Mn", "2i", 0.4911, 0.325, 0.1974], ["P", "2i", 0.1881, 0.6053, 0.1097], ["P", "2i", 0.4419, 0.9427, 0.4361], ["S", "2i", -0.0213, 0.7323, 0.2231], ["S", "2i", 0.1901, 0.9977, 0.4944], ["S", "2i", 0.2033, 0.3582, 0.2023], ["S", "2i", 0.2137, 0.6791, 0.8625], ["S", "2i", 0.4152, 0.6221, 0.1491], ["S", "2i", 0.4603, 0.2996, 0.497], ["S", "2i", 0.4608, 0.9582, 0.8044]], "relaxed_in": "r²SCAN+rVV10", "starting_structure": "a guess, made by putting other elements into another crystal's structure, and relaxing or resizing it with learned potentials"}, "ground_state": {"method": "r²SCAN+rVV10", "program": "dft", "energy_above_hull_meV_per_atom": 0, "magnetic_order": "antiferromagnetic"}, "notes_on_the_results": {"notes": ["Electrons: 0.90 mₑ at 5° from a, 4.74 at 16° from the normal to the ac plane and 62 normal to the ab plane, with a harmonic mean of 2.24. Their density-of-states mass, with all bands and valleys, is 3.85 mₑ. At the edge's own wavevector, the next band of its spin lies 0.01 eV higher. Among the states within 0.1 eV of the edge, that vertical distance falls to zero.", "HSE06 puts a band edge in another valley, so the masses may differ from these.", "The gap of these bands, 0.61 eV, is well under HSE06's, 1.23, but HSE06 can overstate the gaps of such compounds, so either may be the nearer.", "The magnetic cell is twice as large as the crystal's primitive cell. That folds the bands, so the next band can be the same one, brought from another wavevector."]}, "run_times": {"this_property": ["r²SCAN+rVV10 single point with band energies, 7 runs (48 atoms, 40 k-points, spin-polarised): from 50 s (bands at 32 k-points) to 12 min (bands at 160 k-points) on 16 vCPUs, summing to 33 min.", "BoltzTraP2, band interpolation and Boltzmann transport (48 atoms, 14 bands, 428 irreducible k-points): 5 s on 4 vCPUs (AMD EPYC).", "Together these used 8.9 vCPU-hours."]}}